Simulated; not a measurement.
{"material": "R-3c NdAlO₃(10-11) on Pnnm RuP₂(010)", "family": "junctions of semiconductors and insulators", "design": {"substrate": "RuP2", "film": "NdAlO3", "fit": 1}, "method": "One abrupt interface between two stoichiometric slabs in vacuum, at 0 K, with the film strained to the substrate. Indices are on the axes of each space group's standard setting. Each crystal was relaxed beforehand in r²SCAN+rVV10 in VASP. The learned potential PET-MAD ranked its faces and endings, and with D3 chose the arrangement, and but for magnetic metals and some other magnets set the film's thinning and inner displacements and each slab's far face, which DFT holds as they are. r²SCAN+rVV10 in our DFT code (PAW, 480 eV, dipole correction) relaxed up to 6 Å on each side of the interface, and the same atoms of each slab alone, for up to three pairs of endings. The values are those of the pair with the highest work of separation less the cost of its two cuts, which is the potential's less what the bare slabs gain in DFT. Band edges are those of the unstrained bulk crystals in HSE06, plus any spin–orbit shift from r²SCAN in VASP, lined up by the atoms' potentials in each slab's middle, and followed to the interface along any field there.", "check_against_measurements": {"summary": "The valence offsets were compared with published measurements on 103 pairs, whatever face was measured, and the conduction offsets on 40, many of them derived from measured gaps. They were 0.91 and 0.93 eV off (root mean square). Half of the valence offsets were within 0.38 eV, but 19 missed by over 1 eV, and the worst by 3.9 eV. Sorted afterwards, those with a face that is said to be made neutral by a partly filled plane, or with a warning of a field, did no better than predicting no change, and those with a gap of over 6 eV were about 1.2 eV off. The work and the dipole are unchecked. About a fifth of the library was added after this comparison: most of its magnets, ordered alloys and semimetals, every crystal of over 24 atoms, and those with Pr, Nd or a noble gas.", "properties": {"valence offset": {"bar": "missed, with a mean error in a change of 0.92 eV, against a bar of 0.35 and 1.76 for predicting no change", "least_change_taken_as_resolved": "0.95 eV"}, "conduction offset": {"bar": "missed, with a mean error in a change of 0.70 eV, against a bar of 0.35 and 1.42 for predicting no change", "least_change_taken_as_resolved": "0.95 eV"}}}, "warnings": ["The 4f electrons of Nd are held in the core, as for a trivalent atom, by pslibrary's PAW files with an added f projector that was set by agreement with VASP.", "In real NdAlO₃, 4f levels can lie inside this gap, which may then be narrower by half an eV or more, and neither code has them.", "Nothing tests how far the two crystals would react in time, or whether this interface could be grown. Other faces, endings or oxygen contents can give very different values."], "caution": "Some of these results are doubtful; see the notes after them.", "substrate": {"formula": "RuP2", "space_group": "Pnnm", "lattice_lengths_A": [5.105, 5.891, 2.889], "face": "(010)", "cells_in_the_ending": 1, "outer_planes_before_relaxing": "P, Ru at 0.7 Å, P at 1.5 Å, P at 2.9 Å", "on_the_relaxed_bare_face": "each element's outermost atom lies at a depth of 0.0 Å for P and 0.9 Å for Ru", "hse06_gap_eV": 1.05, "r2scan_rvv10_gap_without_spin_orbit_coupling_eV": 0.61, "spin_orbit_coupling_included": true, "bare_ionisation_energy_eV": 6.23, "bare_electron_affinity_eV": 5.18}, "film": {"formula": "NdAlO3", "space_group": "R-3c", "lattice_lengths_A": [5.316, 5.316, 12.875], "face": "(10-11)", "cells_in_the_ending": 2, "outer_planes_before_relaxing": "NdO₃, Al₂ at 1.1 Å, Nd₂O₄ at 2.1 Å, O₂ at 2.4 Å", "on_the_relaxed_bare_face": "each element's outermost atom lies at a depth of 0.0 Å for O, 0.1 Å for Nd and 1.4 Å for Al", "note": "The lattice lengths are the unstrained crystal's, and the bare levels the strained film's.", "hse06_gap_eV": 5.68, "r2scan_rvv10_gap_without_spin_orbit_coupling_eV": 4.71, "spin_orbit_coupling_included": true, "bare_ionisation_energy_eV": 6.64, "bare_electron_affinity_eV": 0.96}, "fit": "2 cells of NdAlO₃(10-11) on 3 of RuP₂(010), with [1-210] along [100], in 44.2 Å² and 162 atoms; the film is strained by −4.0% and −4.9% in the plane and +2.5% along its normal", "values": {"valence_offset_eV": -1.82, "conduction_offset_eV": 2.81, "work_of_separation_J_per_m2": 0.73, "shortest_distance_across_A": 2.44, "interface_dipole_eV": -1.41, "alignment": "straddling (type I), with the lower conduction edge in RuP₂ and the higher valence edge in RuP₂"}, "standard_errors": {}, "definitions": {"valence_offset_eV": "The film's valence edge less the substrate's.", "conduction_offset_eV": "The film's conduction edge less the substrate's.", "work_of_separation_J_per_m2": "The energy to part the interface into two relaxed slabs, with the film still strained.", "shortest_distance_across_A": "The shortest distance between an atom of the substrate and one of the film.", "interface_dipole_eV": "How far joining raises the film's levels against the substrate's, from where a common vacuum level puts them."}, "search": ["the learned potential PET-MAD, with D3's dispersion, relaxed 32 placings, and has a work of separation of 0.72 J/m² for this one", "RuP₂ ends, before relaxing and in one cell of its face, in P, Ru at 0.7 Å, P at 1.5 Å, P at 2.9 Å", "NdAlO₃(10-11) is made neutral by a partly filled outer plane, and ends, before relaxing and in 2 cells of its face, in NdO₃, Al₂ at 1.1 Å, Nd₂O₄ at 2.1 Å, O₂ at 2.4 Å", "the potential has no spin, and was given La in place of Nd"], "other_endings": [], "bonding": "shortest distance across 2.44 Å (O–Ru, the film's atom first); contacts within 1.17 times their covalent radii and 0.7 Å of both atoms' shortest: O–Ru 2.3 per nm² at 2.44 Å, Nd–P 4.5 per nm² at 2.85–3.08 Å, Nd–Ru 2.3 per nm² at 3.22 Å", "structure": {"cell_A": [[0.0, 5.105, 0.0], [-8.667, 0.0, 0.0], [0.0, 0.0, 60.48]], "symbols": "P Ru P P Ru P P Ru P P Ru P P Ru P P Ru P P Ru P P Ru P P Ru P P Ru P P Ru P P Ru P P Ru P P Ru P P Ru P P Ru P P Ru P P Ru P P Ru P P Ru P P Ru P P Ru P P Ru P P Ru P Nd O O O Al Al O O Nd O Nd O O O Al Al O O Nd O Nd O O O Al Al O O Nd O Nd O O O Al Al O O Nd O Nd O O O Al Al O O Nd O Nd O O O Al Al O O Nd O Nd O O O Al Al O O Nd O Nd O O O Al Al O O Nd O Nd O O O Al Al O O O Nd", "substrate_atoms": 72, "positions_from_the_learned_potential_A": [[-5.78, 4.3, 7.56], [-4.34, 2.59, 8.36], [-5.78, 0.86, 9.02], [-4.33, 3.39, 10.45], [-5.78, 0.0, 11.23], [-4.33, 1.72, 11.94], [-5.78, 4.28, 13.41], [-4.33, 2.55, 14.15], [-5.78, 0.83, 14.9], [-4.33, 3.38, 16.35], [-5.78, 0.0, 17.1], [-4.33, 1.72, 17.84], [-5.78, 4.28, 19.3], [-4.33, 2.55, 20.04], [-5.78, 0.83, 20.79], [-4.33, 3.38, 22.25], [-5.78, 0.0, 22.99], [-4.33, 1.72, 23.73], [-5.78, 4.27, 25.21], [-4.34, 2.56, 25.92], [-5.77, 0.84, 26.7], [-4.34, 3.41, 28.15], [-5.78, 0.05, 28.79], [-4.34, 1.76, 29.63], [-2.89, 4.3, 7.56], [-1.45, 2.59, 8.36], [-2.89, 0.86, 9.02], [-1.44, 3.39, 10.45], [-2.89, 0.0, 11.23], [-1.44, 1.72, 11.94], [-2.89, 4.28, 13.41], [-1.44, 2.55, 14.15], [-2.89, 0.83, 14.9], [-1.44, 3.38, 16.35], [-2.89, 0.0, 17.1], [-1.44, 1.72, 17.84], [-2.89, 4.28, 19.3], [-1.44, 2.55, 20.04], [-2.89, 0.83, 20.79], [-1.44, 3.38, 22.25], [-2.89, 0.0, 22.99], [-1.44, 1.72, 23.73], [-2.89, 4.27, 25.2], [-1.45, 2.56, 25.91], [-2.9, 0.84, 26.69], [-1.45, 3.44, 28.09], [-2.89, 0.05, 28.78], [-1.45, 1.76, 29.51], [-0.0, 4.3, 7.56], [-7.22, 2.59, 8.36], [-8.67, 0.86, 9.02], [-7.22, 3.39, 10.45], [-8.67, 0.0, 11.23], [-7.22, 1.72, 11.94], [0.0, 4.28, 13.41], [-7.22, 2.55, 14.15], [0.0, 0.83, 14.9], [-7.22, 3.38, 16.35], [0.0, 0.0, 17.1], [-7.22, 1.72, 17.84], [0.0, 4.28, 19.3], [-7.22, 2.55, 20.04], [0.0, 0.83, 20.79], [-7.22, 3.38, 22.25], [0.0, 0.0, 22.99], [-7.22, 1.72, 23.73], [-8.66, 4.26, 25.19], [-7.22, 2.55, 25.93], [-8.66, 0.83, 26.67], [-7.22, 3.42, 28.12], [-0.0, 0.06, 28.76], [-7.22, 1.76, 29.57], [-4.35, 0.46, 52.8], [-4.32, 2.98, 52.52], [-6.45, 4.55, 52.33], [-2.12, 0.56, 52.92], [-1.51, 0.34, 51.36], [-5.8, 3.12, 51.44], [-5.15, 1.48, 50.7], [-0.77, 4.08, 50.64], [-7.27, 0.36, 50.4], [-2.99, 0.27, 50.4], [-2.96, 2.88, 50.47], [-7.22, 2.8, 50.35], [-5.07, 4.05, 50.09], [-0.8, 1.55, 50.32], [-4.42, 0.4, 49.26], [-0.07, 2.94, 49.35], [-3.7, 1.82, 48.36], [-8.04, 4.32, 48.3], [-1.52, 0.41, 48.15], [-5.88, 0.53, 48.17], [-5.89, 2.96, 48.14], [-1.55, 3.06, 48.22], [-3.7, 4.38, 47.93], [-8.09, 1.77, 47.99], [-7.32, 0.4, 47.05], [-2.98, 2.96, 47.06], [-2.22, 1.55, 46.14], [-6.56, 4.1, 46.14], [-4.44, 0.4, 45.91], [-0.07, 0.24, 45.87], [-0.1, 2.95, 45.91], [-4.4, 2.8, 45.87], [-2.26, 4.11, 45.72], [-6.6, 1.55, 45.72], [-1.56, 0.42, 44.8], [-5.89, 2.97, 44.8], [-0.85, 1.83, 43.88], [-5.18, 4.39, 43.88], [-7.35, 0.44, 43.69], [-3.04, 0.59, 43.73], [-3.01, 2.99, 43.69], [-7.38, 3.15, 43.73], [-0.89, 4.39, 43.47], [-5.23, 1.84, 43.47], [-4.46, 0.42, 42.58], [-0.13, 2.97, 42.58], [-8.03, 1.55, 41.69], [-3.7, 4.1, 41.69], [-1.58, 0.4, 41.46], [-5.88, 0.24, 41.43], [-5.91, 2.95, 41.46], [-1.54, 2.8, 41.43], [-8.07, 4.11, 41.28], [-3.74, 1.55, 41.28], [-7.36, 0.42, 40.35], [-3.03, 2.97, 40.35], [-6.66, 1.83, 39.43], [-2.32, 4.39, 39.43], [-4.49, 0.44, 39.25], [-0.19, 0.59, 39.28], [-0.15, 2.99, 39.25], [-4.52, 3.15, 39.28], [-6.7, 4.39, 39.02], [-2.37, 1.84, 39.02], [-1.61, 0.43, 38.07], [-5.94, 2.99, 38.09], [-5.16, 1.59, 37.21], [-0.84, 4.09, 37.3], [-7.38, 0.43, 37.01], [-3.03, 0.3, 36.91], [-3.06, 2.98, 37.02], [-7.37, 2.84, 36.95], [-5.21, 4.16, 36.82], [-0.87, 1.55, 36.77], [-4.53, 0.45, 35.78], [-0.2, 3.02, 35.89], [-3.84, 1.89, 34.88], [-8.21, 4.47, 35.07], [-1.65, 0.59, 34.5], [-6.09, 0.63, 34.83], [-6.02, 3.04, 34.72], [-1.72, 3.25, 34.97], [-3.89, 4.49, 34.37], [-8.19, 1.94, 34.33], [-7.49, 0.27, 33.69], [-3.07, 3.08, 33.87], [-2.3, 2.53, 32.48], [-6.74, 3.99, 32.81], [-0.28, 0.26, 32.57], [-0.1, 2.93, 32.08]], "relaxed_positions_A": [[-5.78, 4.3, 7.56], [-4.34, 2.59, 8.36], [-5.78, 0.86, 9.02], [-4.33, 3.39, 10.45], [-5.78, 0.0, 11.23], [-4.33, 1.72, 11.94], [-5.78, 4.28, 13.41], [-4.33, 2.55, 14.15], [-5.78, 0.83, 14.9], [-4.33, 3.38, 16.35], [-5.78, 0.0, 17.1], [-4.33, 1.72, 17.84], [-5.78, 4.28, 19.3], [-4.33, 2.55, 20.04], [-5.78, 0.83, 20.79], [-4.33, 3.38, 22.25], [-5.78, 0.0, 22.99], [-4.33, 1.72, 23.73], [-5.77, 4.26, 25.21], [-4.34, 2.53, 25.96], [-5.77, 0.81, 26.73], [-4.35, 3.34, 28.22], [-5.8, 0.04, 28.82], [-4.37, 1.72, 29.77], [-2.89, 4.3, 7.56], [-1.45, 2.59, 8.36], [-2.89, 0.86, 9.02], [-1.44, 3.39, 10.45], [-2.89, 0.0, 11.23], [-1.44, 1.72, 11.94], [-2.89, 4.28, 13.41], [-1.44, 2.55, 14.15], [-2.89, 0.83, 14.9], [-1.44, 3.38, 16.35], [-2.89, 0.0, 17.1], [-1.44, 1.72, 17.84], [-2.89, 4.28, 19.3], [-1.44, 2.55, 20.04], [-2.89, 0.83, 20.79], [-1.44, 3.38, 22.25], [-2.89, 0.0, 22.99], [-1.44, 1.72, 23.73], [-2.91, 4.27, 25.21], [-1.46, 2.56, 25.91], [-2.92, 0.81, 26.75], [-1.48, 3.41, 28.07], [-2.9, 0.01, 28.86], [-1.48, 1.77, 29.5], [-0.0, 4.3, 7.56], [-7.22, 2.59, 8.36], [-8.67, 0.86, 9.02], [-7.22, 3.39, 10.45], [-8.67, 0.0, 11.23], [-7.22, 1.72, 11.94], [0.0, 4.28, 13.41], [-7.22, 2.55, 14.15], [0.0, 0.83, 14.9], [-7.22, 3.38, 16.35], [0.0, 0.0, 17.1], [-7.22, 1.72, 17.84], [0.0, 4.28, 19.3], [-7.22, 2.55, 20.04], [0.0, 0.83, 20.79], [-7.22, 3.38, 22.25], [0.0, 0.0, 22.99], [-7.22, 1.72, 23.73], [-8.67, 4.25, 25.17], [-7.22, 2.54, 25.93], [-8.68, 0.82, 26.64], [-7.23, 3.4, 28.13], [-0.01, 0.1, 28.73], [-7.22, 1.77, 29.6], [-4.45, 0.97, 51.65], [-4.42, 3.5, 51.38], [-6.55, 5.07, 51.19], [-2.22, 1.08, 51.77], [-1.61, 0.85, 50.21], [-5.9, 3.63, 50.29], [-5.25, 1.99, 49.55], [-0.87, 4.59, 49.49], [-7.37, 0.88, 49.25], [-3.09, 0.78, 49.26], [-3.06, 3.4, 49.32], [-7.32, 3.32, 49.2], [-5.17, 4.56, 48.94], [-0.9, 2.07, 49.18], [-4.52, 0.91, 48.11], [-0.17, 3.46, 48.21], [-3.8, 2.33, 47.21], [-8.14, 4.83, 47.15], [-1.62, 0.92, 47.0], [-5.98, 1.05, 47.02], [-5.98, 3.48, 46.99], [-1.65, 3.58, 47.07], [-3.8, 4.89, 46.79], [-8.19, 2.28, 46.85], [-7.42, 0.91, 45.9], [-3.08, 3.47, 45.91], [-2.32, 2.06, 44.99], [-6.65, 4.61, 44.99], [-4.54, 0.91, 44.76], [-0.17, 0.76, 44.72], [-0.2, 3.47, 44.76], [-4.5, 3.31, 44.72], [-2.36, 4.62, 44.58], [-6.69, 2.07, 44.58], [-1.66, 0.93, 43.65], [-5.99, 3.48, 43.65], [-0.95, 2.35, 42.73], [-5.28, 4.9, 42.73], [-7.45, 0.95, 42.55], [-3.14, 1.11, 42.58], [-3.11, 3.5, 42.55], [-7.48, 3.66, 42.58], [-0.99, 4.91, 42.32], [-5.32, 2.35, 42.32], [-4.56, 0.93, 41.43], [-0.23, 3.48, 41.43], [-8.13, 2.06, 40.54], [-3.79, 4.61, 40.54], [-1.68, 0.91, 40.32], [-5.98, 0.76, 40.28], [-6.01, 3.47, 40.32], [-1.64, 3.31, 40.28], [-8.17, 4.62, 40.13], [-3.84, 2.07, 40.13], [-7.46, 0.93, 39.21], [-3.13, 3.48, 39.21], [-6.75, 2.35, 38.29], [-2.42, 4.9, 38.29], [-4.59, 0.95, 38.1], [-0.28, 1.11, 38.14], [-0.25, 3.5, 38.1], [-4.62, 3.66, 38.14], [-6.8, 4.91, 37.87], [-2.47, 2.35, 37.87], [-1.72, 0.93, 36.98], [-6.04, 3.49, 36.99], [-5.25, 2.1, 36.07], [-1.01, 4.57, 36.09], [-7.47, 0.92, 35.91], [-3.17, 0.79, 35.84], [-3.19, 3.48, 35.86], [-7.49, 3.29, 35.89], [-5.35, 4.64, 35.7], [-1.01, 2.03, 35.63], [-4.63, 0.95, 34.7], [-0.26, 3.46, 34.78], [-3.87, 2.35, 33.67], [-8.23, 4.92, 34.01], [-1.74, 0.94, 33.65], [-6.13, 1.13, 33.75], [-6.08, 3.53, 33.67], [-1.69, 3.57, 33.54], [-3.92, 4.89, 33.51], [-8.17, 2.4, 33.38], [-7.54, 0.8, 32.64], [-3.21, 3.62, 32.6], [-2.66, 4.04, 31.04], [-6.82, 4.52, 31.72], [-0.46, 0.75, 31.74], [-0.32, 3.5, 31.44]], "largest_force_eV_per_A": 0.055}, "notes_on_the_results": {"warnings": ["In the slab of NdAlO₃, the elements' potentials have shifted from the bulk's by amounts that differ by 0.42 eV, and their mean places its edges.", "NdAlO₃'s bare levels, and so the dipole, are those of its partly filled plane, and may be far from a real surface's. So may the line-up, where the crystals hardly bond.", "The joined cell has rearranged, moving an atom of O in NdAlO₃ by 2.1 Å, and another search could end elsewhere.", "Alone, the slab of NdAlO₃ has rearranged, moving an atom of O by 1.2 Å. Its bare levels are that slab's, and the work is measured against it."]}, "run_times": ["structure search with the learned potential PET-MAD and D3 (162 atoms): 629 s on 16 vCPUs (AMD EPYC).", "r²SCAN+rVV10 potentials and edges of a bulk crystal in our DFT code, 2 runs (6 to 10 atoms): 5 to 6 s each on 16 vCPUs (AMD EPYC).", "HSE06 band edges of a bulk crystal in our DFT code (6 atoms): 5 s on 16 vCPUs (AMD EPYC).", "HSE06 band edges of a bulk crystal in our DFT code (10 atoms): 22 s on 16 vCPUs (AMD EPYC).", "r²SCAN+rVV10 relaxation of a slab in our DFT code, 4 runs (72 to 162 atoms): 118 to 1,831 s each on 16 vCPUs (AMD EPYC, Intel Xeon).", "r²SCAN+rVV10 single point of a slab in our DFT code, 3 runs (72 to 162 atoms): 42 to 508 s each on 16 vCPUs (AMD EPYC, Intel Xeon)."]}